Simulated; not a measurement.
{"formula": "Y4Ti3GeO14", "space_group": "R-3m", "property": "orbital make-up of the electronic states", "method": {"name": "r²SCAN, with Löwdin's projections of the states", "program": "our DFT code", "known_error": "In our tests on 61 crystals, our DFT code and VASP agreed within 0.05 eV on a centre and 1 point on a share nine times in ten, but another choice of orbitals often changes a share by 10 to 60% of itself, and typically moves a centre by 0.1 eV, or by 0.3 for an early metal's d and 0.7 for a metal's p."}, "notes": ["Our DFT code projects the states on free atoms' orbitals, made orthogonal by Löwdin's method, and our own script averages over energy, so counts and shares are approximate.", "A shell's centre is the mean energy of the middle 80% of its filled states, over all its element's atoms, and its marks are the means around their 10% and 90% points. Its count includes its share of the bonds, so a formally empty shell has one too.", "What a shell has below the lowest energy that is counted, as in the 2s bands of N, O and F, is left out, so its count can be short.", "Energies are from the valence-band top, and states are counted down to −12 eV, or −17 for Ge 4s. A shell may have gaps between its marks, so its centre is a mean and needn't be a level. Weight in a distant band can pull a mark far out, and the centre too.", "The shares of the highest filled and the lowest empty state are means over any states that are degenerate with them. Those within 0.3 eV can differ, since a flatter band nearby can outweigh that state.", "The rest of the states lies in shells that aren't named, such as most elements' outer s, or in no orbital, as between the atoms. Most metals' empty p shells aren't projected on, so their neighbours' counts and shares take in part of that weight.", "The d shell of Y is wide enough to take in part of the neighbours' states, so its weight in the filled states can be too high.", "The remaining notes are on the crystal's structure and ground state.", "In a wide-gap oxide of Ti, V, Nb, Ta, Mo or W, the gap in r²SCAN is typically 0 to 15% below the measured edge of absorption, by our tests."], "values": {"filled_shells": {"Y 4d": {"electrons_per_atom": 1.1, "centre_eV": -2.95, "lower_mark_eV": -4.3, "upper_mark_eV": -1.1}, "Ti 3d": {"electrons_per_atom": 1.9, "centre_eV": -3.2, "lower_mark_eV": -4.5, "upper_mark_eV": -1.4}, "Ge 4s": {"electrons_per_atom": 0.6, "centre_eV": -7.1, "lower_mark_eV": -7.3, "upper_mark_eV": -4.9}, "Ge 4p": {"electrons_per_atom": 0.9, "centre_eV": -4.27, "lower_mark_eV": -5.0, "upper_mark_eV": -2.0}, "O 2p": {"electrons_per_atom": 4.9, "centre_eV": -2.3, "lower_mark_eV": -4.3, "upper_mark_eV": -0.6}}, "shares_within_0.3_eV_of_the_valence_band_top_percent": {"O 2p": 96, "Y 4d": 2, "Ti 3d": 1, "the rest": 2}, "shares_within_0.3_eV_of_the_conduction_band_bottom_percent": {"Ti 3d": 84, "O 2p": 10, "Y 4d": 2, "Ge 4s": 1, "the rest": 3}, "shares_of_the_highest_filled_state_percent": {"O 2p": 97, "Y 4d": 1, "the rest": 1}, "shares_of_the_lowest_empty_state_percent": {"Ti 3d": 77, "O 2p": 13, "Ge 4s": 3, "Y 4d": 2, "the rest": 5}}, "structure": {"cell": {"a": 7.116, "c": 17.373}, "sites": [["Y", "3a", 0, 0, 0], ["Y", "9d", 0.5, 0, 0.5], ["Ti", "9e", 0.5, 0, 0], ["Ge", "3b", 0, 0, 0.5], ["O", "6c", 0, 0, 0.1255], ["O", "18h", 0.132, 0.868, 0.4435], ["O", "18h", 0.1362, 0.8638, 0.6949]], "relaxed_in": "r²SCAN", "starting_structure": "a guess, made by putting other elements into another crystal's structure, and relaxing or resizing it with learned potentials"}, "ground_state": {"method": "r²SCAN", "program": "our DFT code", "energy_above_hull_meV_per_atom": 6, "magnetic_order": "none"}, "run_times": {"this_property": ["Our DFT code, r²SCAN single point with density of states (22 atoms, 5×5×5 k-mesh, 10×10×10 k-mesh for the density of states): 23 s on 16 vCPUs (AMD EPYC)."]}}